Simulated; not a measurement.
{"reaction": "Ru(chd)(CO)2 + SiH2Cl2 → Ru(SiH2Cl)(chd)Cl(CO)2", "what": "Oxidative addition in the gas: the metal inserts into the Si–Cl bond of SiH2Cl2.", "abbreviations": {"chd": "1,3-cyclohexadiene, C6H8"}, "about": "One reaction of two uncharged molecules in the gas. The first is a precursor for atomic layer or chemical vapour deposition, a fragment of one or the product of its earlier exchanges, and the other a co-reactant, etchant, by-product or radical that it may meet. Such reactions run where doses overlap, and are only analogues of those on a surface. The reaction was listed by rule, so the same pair may react faster in another way, and its molecules may never have been made. Each is taken as a monomer, though some, such as BH3 and many of Al's, dimerise. Formulas show which atoms are joined, and no multiple bonds.", "method": {"program": "PySCF 2.15.1, in Gaussian basis sets with density fitting. Elements beyond Kr have scalar-relativistic core potentials, and lighter ones no relativity.", "search": "The learned potential OrbMol-v2 searched each molecule's shapes, conformers and spins. It sought the path from random guesses with the bonds half made, and by drawing the free molecules together, and followed each saddle down on both sides. Isomers of one complex are taken to interconvert freely.", "structures": "The lowest few forms of each molecule and the lowest path's saddles were relaxed in ωB97X-D3(BJ), in def2-TZVP with def2-SVP on C and H. So were that path's intermediates, and the reactants' complex and the deepest one where the potential binds them by over 34 kJ/mol, in one whole spin. That functional also gave the harmonic vibrations (by finite differences), the dipoles, the Mayer bond orders and the Hirshfeld charges, whose free atoms are spherical, spin-restricted Hartree–Fock ones.", "energies": "Single points on those structures in def2-TZVPD, with no counterpoise correction. ωB97M-V is the main method, and each molecule has the spin that is lowest in it. Open shells are unrestricted, and so is a singlet saddle, pair's complex or molecule with a partly filled d shell, where ωB97X-D3(BJ) finds that lower. Those states were tested for stability only in that functional, from which the others start. The d⁰ molecules of Cr, Ru and Os were tested too, unless a doubt says otherwise, but are taken as open shells only where all four functionals prefer that by 8 kJ/mol or more, since exact exchange favours it. Other singlet molecules are restricted and untested. r²SCAN has no exact exchange, and usually puts barriers too low. Spin–orbit coupling is left out, but for the levels of free O, OH and halogen atoms, which are from separate first-order PBE0 runs in our DFT code.", "thermal_terms": "Ideal gases at 1 bar, of rigid rotors with unscaled harmonic vibrations, each in one conformer. The entropy of modes under about 100 cm⁻¹ is damped by Grimme's formula. All the methods share these terms.", "rates": "Transition-state theory from the free reactants over each saddle, with Eckart's tunnelling. That is in series with their meeting, as hard spheres 5 Å across, and with the products' parting, by detailed balance with such a meeting (or for a single product, with its falling apart at kT/h). They're forward rates, in the limit of high pressure, with any complex in a steady state. An error of 10 kJ/mol changes one eightfold at 300 °C. The shared entropies' error can be tenfold too, and isn't in the spread."}, "known_errors": ["Against measurements on small molecules, ωB97M-V missed three of our five marks. Its reaction enthalpies are off by 7 kJ/mol on average (8%) in 27 cases with no transition metal, which passed, and by 20 (24%) in 14 with one, which missed. Its 16 rates of abstraction are off threefold on average, which passed. Its 12 other rates are off twentyfold, and their changes between like cases by 106%, which missed. The worst are its only two of transition metals: Ti(NMe2)4 with NH3 is ten million times too slow, for no known reason, and Fe(CO)4 with H2, which changes spin, 20,000 times too fast. Its 20 activation energies are off by 7 kJ/mol (42%), which missed. In that order CCSD(T), which lacks that Ti case, is off by 6%, 16%, elevenfold, eightfold and 21%. Four more cases have no calculated rate. Nearly all the rates are of silanes and germanes, and none is of Mo, W, Ru, Rh or Ir, nor of an exchange between centres, a silylation, an addition to an oxo or a transfer of O.", "In 47 random cases with a rate, most of them small, a separate search from other random starts gave one over ten times higher in 1 (2%), by 300,000 times, and over ten times lower in 2.", "DFT refines only the potential's lowest saddle for a stage, unless that fails. "], "molecules": {"Ru(chd)(CO)2": {"spin": "singlet", "charges_e": ["Ru +0.30"], "dipole_D": 2.56, "symmetry_number": 1}, "SiH2Cl2": {"spin": "singlet", "reacting_bonds": ["Si–Cl 2.04 Å, order 1.18"], "charges_e": ["Si +0.35"], "dipole_D": 1.23, "symmetry_number": 2}, "Ru(SiH2Cl)(chd)Cl(CO)2": {"spin": "singlet", "reacting_bonds": ["Ru–Si 2.34 Å, order 0.88", "Ru–Cl 2.43 Å, order 0.79"], "charges_e": ["Ru +0.24"], "dipole_D": 7.27, "symmetry_number": 1}}, "the_parted_bond_in_the_product": "Si–Cl 2.86 Å, order 0.11", "reaction_enthalpy_at_298_K_kJ_mol": {"ωB97M-V": -62.3, "PW6B95-D3(BJ)": -55.9, "PBE0-D3(BJ)": -54.5, "r²SCAN-D4": -53.0, "range": "9.3 kJ/mol, 16% of their mean size", "signs": "agree"}, "of_which_zero_point_kJ_mol": 5.0, "reaction_entropy_at_298_K_J_mol_K": -174.9, "ωB97M-V_reaction_free_energy_at_1_bar_kJ_mol": {"100 °C": 3.5, "200 °C": 21.5, "300 °C": 39.3, "400 °C": 57.0}, "paths": [{"whole_spin": "singlet", "tries": 240, "path": "The lowest found. A lower one may exist.", "stages": [{"saddle_between": "the reactants' complex and the product, by descents on the potential, whose saddle is like this one", "imaginary_mode_cm-1": "102i", "enthalpy_over_the_free_reactants_at_298_K_kJ_mol": {"ωB97M-V": -19.3, "PW6B95-D3(BJ)": -17.0, "PBE0-D3(BJ)": -19.8, "r²SCAN-D4": -13.8, "range": "6.0 kJ/mol, 34% of their mean size", "signs": "agree"}, "of_which_zero_point_kJ_mol": 4.5, "entropy_at_298_K_J_mol_K": -196.2, "parting": ["Si–Cl 2.17 Å, order 0.84"], "forming": ["Ru–Si 2.67 Å, order 0.36", "Ru–Cl 2.46 Å, order 0.48"], "charge_on_the_first_reactants_atoms_e": 0.15, "structure_Å": "Ru 0.00 0.00 0.00; C 0.49 0.24 2.06; H 0.58 -0.63 2.72; C -0.77 0.87 1.83; H -1.69 0.49 2.28; C -0.74 1.89 0.82; H -1.72 2.25 0.48; C 0.37 2.92 0.84; H 0.37 3.47 -0.12; H 0.16 3.67 1.62; C 1.73 2.25 1.08; H 2.23 2.66 1.97; H 2.42 2.43 0.23; C 1.56 0.74 1.25; H 2.50 0.18 1.29; C 0.93 -1.63 -0.30; O 1.60 -2.55 -0.44; C 0.62 0.85 -1.64; O 1.03 1.39 -2.55; Cl -2.21 -0.57 -0.94; Si -1.73 -1.92 0.69; H -1.09 -1.97 2.03; H -1.39 -3.12 -0.08; Cl -3.70 -2.07 1.36"}]}], "rates": {"°C": [100, 200, 300, 400], "log10_rate_constant_cm3_per_molecule_and_s": {"ωB97M-V": [-14.0, -14.5, -14.7, -14.9], "PW6B95-D3(BJ)": [-14.3, -14.7, -14.9, -15.1], "PBE0-D3(BJ)": [-14.0, -14.4, -14.7, -14.8], "r²SCAN-D4": [-14.8, -15.1, -15.2, -15.3], "range": [0.8, 0.7, 0.5, 0.5]}, "ωB97M-V_log10_chance_per_collision": [-4.4, -4.9, -5.2, -5.4], "ωB97M-V_limited_at_300_°C_by": "a saddle", "ωB97M-V_tunnelling_factor_at_the_highest_saddle": [1.0, 1.0, 1.0, 1.0]}, "doubts": ["A single product has to lose its energy in collisions, so at a reactor's low pressure the rate can be far lower, or the product may fall apart in another way.", "Some of these results are doubtful; see the notes after them."], "notes_on_the_results": {"doubts": ["On the potential the singlet saddle's descent towards the products stops in a strained form, about 25 kJ/mol over them. The way between the two wasn't sought, so the barrier may be higher.", "Its highest saddle lies below the free reactants in electronic energy, where transition-state theory overstates the rate. No barrier was sought on the way into the complex before it."]}, "run_times": ["search over shapes, conformers and spins, with the learned potential OrbMol-v2, 3 runs (5 to 24 atoms): 13 to 219 s each on 4 vCPUs (AMD EPYC, Intel Xeon).", "ωB97X-D3(BJ) relaxations and vibrations, and single points in four functionals, in PySCF (19 atoms): 1,998 s on 8 vCPUs (AMD EPYC).", "ωB97X-D3(BJ) relaxations and vibrations, and single points in four functionals, in PySCF (5 atoms): 66 s on 4 vCPUs (AMD EPYC).", "ωB97X-D3(BJ) relaxations and vibrations, and single points in four functionals, in PySCF (24 atoms): 8,015 s on 16 vCPUs (AMD EPYC).", "search for a reaction's path, with the learned potential OrbMol-v2, 2 runs (24 atoms): 1,367 to 1,499 s each on 16 vCPUs (AMD EPYC).", "ωB97X-D3(BJ) saddle search and vibrations, and single points in four functionals, in PySCF (24 atoms): 3,454 s on 16 vCPUs (AMD EPYC).", "ωB97X-D3(BJ) relaxation of a complex, in PySCF (24 atoms): 1,770 s on 16 vCPUs (Intel Xeon)."]}